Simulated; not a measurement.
{"material": "R-3m RbLaS₂(0001) on P31c Si₃N₄(10-10)", "family": "junctions of semiconductors and insulators", "design": {"substrate": "Si3N4 P31c", "film": "RbLaS2", "fit": 1}, "method": "One abrupt interface between two stoichiometric slabs in vacuum, at 0 K, with the film strained to the substrate. Indices are on the axes of each space group's standard setting. Each crystal was relaxed beforehand in r²SCAN+rVV10 in VASP. The learned potential PET-MAD ranked its faces and endings, and with D3 chose the arrangement, and but for magnetic metals and some other magnets set the film's thinning and inner displacements and each slab's far face, which DFT holds as they are. r²SCAN+rVV10 in our DFT code (PAW, 480 eV, dipole correction) relaxed up to 6 Å on each side of the interface, and the same atoms of each slab alone, for up to three pairs of endings. The values are those of the pair with the highest work of separation less the cost of its two cuts, which is the potential's less what the bare slabs gain in DFT. Band edges are those of the unstrained bulk crystals in HSE06, plus any spin–orbit shift from r²SCAN in VASP, lined up by the atoms' potentials in each slab's middle, and followed to the interface along any field there.", "check_against_measurements": {"summary": "The valence offsets were compared with published measurements on 103 pairs, whatever face was measured, and the conduction offsets on 40, many of them derived from measured gaps. They were 0.91 and 0.93 eV off (root mean square). Half of the valence offsets were within 0.38 eV, but 19 missed by over 1 eV, and the worst by 3.9 eV. Sorted afterwards, those with a face that is said to be made neutral by a partly filled plane, or with a warning of a field, did no better than predicting no change, and those with a gap of over 6 eV were about 1.2 eV off. The work and the dipole are unchecked. About a fifth of the library was added after this comparison: most of its magnets, ordered alloys and semimetals, every crystal of over 24 atoms, and those with Pr, Nd or a noble gas.", "properties": {"valence offset": {"bar": "missed, with a mean error in a change of 0.92 eV, against a bar of 0.35 and 1.76 for predicting no change", "least_change_taken_as_resolved": "0.95 eV"}, "conduction offset": {"bar": "missed, with a mean error in a change of 0.70 eV, against a bar of 0.35 and 1.42 for predicting no change", "least_change_taken_as_resolved": "0.95 eV"}}}, "known_limit": "Our DFT code often warns that a k-mesh, which is shifted off Γ, lacks the crystal's symmetry. For 107 bulk crystals with that warning, the HSE06 gaps were within 0.1 eV of VASP's. Its effect on the slabs is untested.", "warnings": ["Only those faces of Si₃N₄ that have small cells were tried, so it may have one of lower energy.", "Nothing tests how far the two crystals would react in time, or whether this interface could be grown. Other faces, endings or oxygen contents can give very different values."], "caution": "Some of these results are doubtful; see the notes after them.", "substrate": {"formula": "Si3N4", "space_group": "P31c", "lattice_lengths_A": [7.744, 7.744, 5.614], "face": "(10-10)", "cells_in_the_ending": 1, "outer_planes_before_relaxing": "Si, SiN at 0.7 Å, N₄ at 1.2 Å, Si at 1.7 Å (the cut goes through a plane of Si₂, and leaves it partly filled, with Si)", "on_the_relaxed_bare_face": "each element's outermost atom lies at a depth of 0.0 Å for Si and 0.1 Å for N", "hse06_gap_eV": 6.14, "r2scan_rvv10_gap_without_spin_orbit_coupling_eV": 5.31, "spin_orbit_coupling_included": false, "bare_ionisation_energy_eV": 6.66, "bare_electron_affinity_eV": 0.52}, "film": {"formula": "RbLaS2", "space_group": "R-3m", "lattice_lengths_A": [4.295, 4.295, 22.82], "face": "(0001)", "cells_in_the_ending": 2, "outer_planes_before_relaxing": "Rb, S₂ at 2.3 Å", "on_the_relaxed_bare_face": "each element's outermost atom lies at a depth of 0.0 Å for Rb, 1.9 Å for S and 3.4 Å for La", "note": "The lattice lengths are the unstrained crystal's, and the bare levels the strained film's.", "hse06_gap_eV": 3.43, "r2scan_rvv10_gap_without_spin_orbit_coupling_eV": 2.92, "spin_orbit_coupling_included": true, "bare_ionisation_energy_eV": 2.81, "bare_electron_affinity_eV": -0.62}, "fit": "8 cells of RbLaS₂(0001) on 3 of Si₃N₄(10-10), with [1-100] along [1-210], in 130.4 Å² and 348 atoms; the film is strained by +4.1% and −2.0% in the plane and −0.7% along its normal", "values": {"valence_offset_eV": -0.82, "conduction_offset_eV": -3.53, "work_of_separation_J_per_m2": 1.44, "shortest_distance_across_A": 2.18, "interface_dipole_eV": -4.67, "alignment": "staggered (type II), with the lower conduction edge in RbLaS₂ and the higher valence edge in Si₃N₄"}, "standard_errors": {}, "definitions": {"valence_offset_eV": "The film's valence edge less the substrate's.", "conduction_offset_eV": "The film's conduction edge less the substrate's.", "work_of_separation_J_per_m2": "The energy to part the interface into two relaxed slabs, with the film still strained.", "shortest_distance_across_A": "The shortest distance between an atom of the substrate and one of the film.", "interface_dipole_eV": "How far joining raises the film's levels against the substrate's, from where a common vacuum level puts them."}, "search": ["the learned potential PET-MAD, with D3's dispersion, relaxed 32 placings of 2 pairs of endings, and has a work of separation of 1.51 J/m² for this one", "Si₃N₄ ends, before relaxing and in one cell of its face, in Si, SiN at 0.7 Å, N₄ at 1.2 Å, Si at 1.7 Å (the cut goes through a plane of Si₂, and leaves it partly filled, with Si)", "RbLaS₂(0001) is made neutral by a partly filled outer plane, and ends, before relaxing and in 2 cells of its face, in Rb, S₂ at 2.3 Å"], "other_endings": ["in the same DFT with Si₃N₄ ending in N₂, Si₂N at 0.5 Å, Si at 1.1 Å, Si at 1.7 Å (the cut goes through a plane of N₄, and leaves it partly filled, with N₂), which ranks 1.43 J/m² behind: valence offset +2.11 eV, conduction offset −0.60 eV, dipole −3.51 eV and work of separation 0.24 J/m², with a bare ionisation energy of 8.44 eV for Si₃N₄ and Rb–N nearest across (its joined cell's furthest atom, of N, moved 1.25 Å; less sure, for next to no gap in the joined cell, a rearranged joined cell and a rearranged bare slab)"], "bonding": "shortest distance across 2.18 Å (S–Si, the film's atom first); contacts within 1.17 times their covalent radii and 0.7 Å of both atoms' shortest: S–Si 2.3 per nm² at 2.18–2.19 Å, Rb–N 13.8 per nm² at 2.61–3.33 Å, Rb–Si 5.4 per nm² at 3.17–3.51 Å", "structure": {"cell_A": [[0.0, 7.744, 0.0], [-16.841, 0.0, 0.0], [0.0, 0.0, 56.0]], "symbols": "Si Si N N N N N Si Si Si Si N N N N N N Si Si Si Si N N N N N Si Si Si Si N N N N N Si Si Si Si N N N N N N Si Si Si Si N N N N N Si Si Si Si N N N N N Si Si Si Si N N N N N N Si Si Si Si N N N N N Si Si Si Si N N N N N Si Si Si Si N N N N N N Si Si Si Si N N N N N Si Si Si Si N N N N N Si Si Si Si N N N N N N Si Si Si Si N N N N N Si Si Si Si N N N N N Si Si Si Si N N N N N N Si Si Si Si N N N N N Si Si Si Si N N N N N Si Si Si Si N N N N N N Si Si Si Si N N N N N Si Si Si Si N N N N N Si Si Si Si N N N N N N Si Si Si Si N N N N N Si Si Si Si N N N N N Si Si Si Si N N N N N N Si Si Si Si N N N N N Si Si Rb S S La La S S Rb Rb S S La La S S Rb Rb S S La La S S Rb Rb S S La La S S Rb Rb S S La La S S Rb Rb S S La La S S Rb Rb S S La La S S Rb Rb S S La La S S Rb Rb S S La La S S Rb Rb S S La La S S Rb Rb S S La La S S Rb Rb S S La La S S Rb", "substrate_atoms": 252, "positions_from_the_learned_potential_A": [[-5.66, 0.75, 7.03], [-8.59, 2.34, 7.66], [-9.63, 1.05, 7.18], [-6.95, 1.63, 7.51], [-9.04, 3.83, 7.31], [-11.15, 6.88, 7.53], [-8.28, 6.31, 7.88], [-9.55, 7.31, 8.14], [-6.77, 6.42, 8.65], [-6.82, 1.58, 9.32], [-8.57, 4.72, 8.63], [-6.88, 4.86, 9.32], [-8.33, 2.3, 9.48], [-9.64, 7.73, 9.81], [-6.77, 7.7, 9.82], [-11.06, 2.43, 9.81], [-9.76, 4.97, 9.94], [-5.64, 4.11, 10.25], [-9.63, 1.61, 10.34], [-9.61, 6.41, 10.89], [-6.79, 7.4, 11.49], [-11.0, 6.51, 11.91], [-8.21, 6.5, 11.89], [-5.93, 3.87, 11.98], [-9.7, 1.69, 12.06], [-6.89, 1.16, 12.36], [-5.61, 2.3, 12.63], [-5.61, 5.22, 13.02], [-8.42, 1.35, 13.18], [-8.42, 6.17, 13.57], [-9.7, 5.03, 13.84], [-6.89, 5.56, 14.14], [-8.74, 7.74, 14.22], [-11.01, 2.66, 14.32], [-8.2, 2.63, 14.34], [-9.59, 3.56, 14.76], [-6.78, 2.56, 15.33], [-6.78, 5.5, 15.88], [-8.42, 0.22, 15.91], [-6.89, 1.03, 16.15], [-8.2, 6.32, 16.43], [-9.58, 3.87, 16.45], [-6.78, 3.87, 16.45], [-11.01, 6.32, 16.48], [-9.7, 1.03, 16.76], [-5.61, 0.22, 17.0], [-9.59, 5.5, 17.03], [-9.59, 2.56, 17.58], [-6.78, 3.56, 18.15], [-11.01, 2.63, 18.57], [-8.2, 2.66, 18.59], [-5.93, 0.0, 18.69], [-9.7, 5.56, 18.77], [-6.89, 5.03, 19.07], [-5.61, 6.17, 19.34], [-5.61, 1.35, 19.73], [-8.42, 5.22, 19.89], [-8.42, 2.3, 20.27], [-9.7, 1.16, 20.55], [-6.87, 1.72, 20.85], [-8.73, 3.88, 20.95], [-11.01, 6.5, 21.02], [-8.19, 6.51, 20.99], [-9.59, 7.4, 21.42], [-6.8, 6.43, 22.02], [-6.79, 1.62, 22.57], [-8.43, 4.11, 22.66], [-6.93, 4.96, 22.95], [-8.22, 2.45, 23.1], [-9.56, 7.71, 23.08], [-6.85, 7.73, 23.11], [-11.09, 2.3, 23.42], [-9.64, 4.88, 23.61], [-5.74, 4.69, 24.23], [-9.56, 1.57, 23.64], [-9.59, 6.48, 24.28], [-6.81, 7.33, 24.79], [-11.13, 6.31, 24.99], [-8.37, 6.85, 25.44], [-6.11, 3.78, 25.58], [-9.7, 1.57, 25.39], [-6.87, 1.03, 25.75], [-5.77, 2.23, 25.23], [-8.51, 0.68, 26.22], [-0.04, 0.75, 7.03], [-2.97, 2.34, 7.66], [-4.02, 1.05, 7.18], [-1.34, 1.63, 7.51], [-3.43, 3.83, 7.31], [-5.53, 6.88, 7.53], [-2.66, 6.31, 7.88], [-3.93, 7.31, 8.14], [-1.16, 6.42, 8.65], [-1.21, 1.58, 9.32], [-2.96, 4.72, 8.63], [-1.27, 4.86, 9.32], [-2.72, 2.3, 9.48], [-4.03, 7.73, 9.81], [-1.15, 7.7, 9.82], [-5.45, 2.43, 9.81], [-4.15, 4.97, 9.94], [-0.03, 4.11, 10.25], [-4.01, 1.61, 10.34], [-4.0, 6.41, 10.89], [-1.17, 7.4, 11.49], [-5.39, 6.51, 11.91], [-2.6, 6.5, 11.89], [-0.32, 3.87, 11.98], [-4.08, 1.69, 12.06], [-1.28, 1.16, 12.36], [-0.0, 2.3, 12.63], [-0.0, 5.22, 13.02], [-2.81, 1.35, 13.18], [-2.81, 6.17, 13.57], [-4.08, 5.03, 13.84], [-1.28, 5.56, 14.14], [-3.12, 7.74, 14.22], [-5.4, 2.66, 14.32], [-2.59, 2.63, 14.34], [-3.97, 3.56, 14.76], [-1.17, 2.56, 15.33], [-1.17, 5.5, 15.88], [-2.81, 0.22, 15.91], [-1.28, 1.03, 16.15], [-2.59, 6.32, 16.43], [-3.97, 3.87, 16.45], [-1.16, 3.87, 16.45], [-5.4, 6.32, 16.48], [-4.08, 1.03, 16.76], [-0.0, 0.22, 17.0], [-3.97, 5.5, 17.03], [-3.97, 2.56, 17.58], [-1.17, 3.56, 18.15], [-5.4, 2.63, 18.57], [-2.59, 2.66, 18.59], [-0.32, 0.0, 18.69], [-4.08, 5.56, 18.77], [-1.28, 5.03, 19.07], [-0.0, 6.17, 19.34], [-0.0, 1.35, 19.73], [-2.81, 5.22, 19.89], [-2.81, 2.3, 20.27], [-4.08, 1.16, 20.55], [-1.24, 1.75, 20.86], [-3.13, 3.88, 20.95], [-5.4, 6.51, 21.02], [-2.58, 6.51, 21.0], [-3.97, 7.41, 21.42], [-1.19, 6.43, 22.02], [-1.17, 1.66, 22.59], [-2.83, 4.11, 22.66], [-1.32, 4.96, 22.96], [-2.61, 2.46, 23.11], [-3.95, 7.71, 23.08], [-1.24, 0.02, 23.08], [-5.49, 2.31, 23.42], [-4.05, 4.88, 23.6], [-0.12, 4.67, 24.24], [-3.96, 1.58, 23.64], [-3.99, 6.47, 24.27], [-1.23, 7.38, 24.75], [-5.52, 6.3, 25.0], [-2.76, 6.84, 25.42], [-0.47, 3.82, 25.66], [-4.12, 1.58, 25.38], [-1.31, 1.03, 25.81], [-0.15, 2.24, 25.36], [-2.99, 0.65, 26.26], [-11.27, 0.75, 7.03], [-14.2, 2.34, 7.66], [-15.24, 1.05, 7.18], [-12.57, 1.63, 7.51], [-14.65, 3.83, 7.31], [-16.76, 6.88, 7.53], [-13.89, 6.31, 7.88], [-15.16, 7.31, 8.14], [-12.39, 6.42, 8.65], [-12.43, 1.58, 9.32], [-14.18, 4.72, 8.63], [-12.49, 4.86, 9.32], [-13.95, 2.3, 9.48], [-15.26, 7.73, 9.81], [-12.38, 7.7, 9.82], [-16.67, 2.43, 9.81], [-15.37, 4.97, 9.94], [-11.26, 4.11, 10.25], [-15.24, 1.61, 10.34], [-15.22, 6.41, 10.89], [-12.4, 7.4, 11.49], [-16.62, 6.51, 11.91], [-13.82, 6.5, 11.89], [-11.54, 3.87, 11.98], [-15.31, 1.69, 12.06], [-12.5, 1.16, 12.36], [-11.23, 2.3, 12.63], [-11.23, 5.22, 13.02], [-14.04, 1.35, 13.18], [-14.04, 6.17, 13.57], [-15.31, 5.03, 13.84], [-12.5, 5.56, 14.14], [-14.35, 7.74, 14.22], [-16.62, 2.66, 14.32], [-13.82, 2.63, 14.34], [-15.2, 3.56, 14.76], [-12.39, 2.56, 15.33], [-12.39, 5.5, 15.88], [-14.04, 0.22, 15.91], [-12.5, 1.03, 16.15], [-13.82, 6.32, 16.43], [-15.2, 3.87, 16.45], [-12.39, 3.87, 16.45], [-16.62, 6.32, 16.48], [-15.31, 1.03, 16.76], [-11.23, 0.22, 17.0], [-15.2, 5.5, 17.03], [-15.2, 2.56, 17.58], [-12.39, 3.56, 18.15], [-16.62, 2.63, 18.57], [-13.82, 2.66, 18.59], [-11.54, 0.0, 18.69], [-15.31, 5.56, 18.77], [-12.5, 5.03, 19.07], [-11.23, 6.17, 19.34], [-11.23, 1.35, 19.73], [-14.04, 5.22, 19.89], [-14.04, 2.3, 20.27], [-15.31, 1.16, 20.55], [-12.49, 1.72, 20.85], [-14.34, 3.88, 20.96], [-16.62, 6.52, 21.03], [-13.81, 6.5, 21.01], [-15.2, 7.42, 21.43], [-12.41, 6.41, 22.02], [-12.41, 1.62, 22.58], [-14.04, 4.1, 22.67], [-12.54, 4.96, 22.97], [-13.84, 2.44, 23.14], [-15.18, 7.73, 23.1], [-12.47, 7.73, 23.08], [-16.72, 2.31, 23.53], [-15.26, 4.87, 23.63], [-11.32, 4.7, 24.25], [-15.18, 1.58, 23.73], [-15.21, 6.48, 24.28], [-12.42, 7.33, 24.76], [-16.77, 6.33, 24.93], [-13.98, 6.85, 25.45], [-11.63, 3.79, 25.61], [-15.33, 1.56, 25.51], [-12.47, 1.06, 25.65], [-11.33, 2.23, 25.23], [-14.04, 0.68, 26.28], [-12.97, 3.68, 48.97], [-12.97, 6.12, 46.97], [-10.87, 2.34, 47.04], [-12.97, 0.94, 45.57], [-10.87, 4.87, 45.44], [-12.97, 3.49, 43.99], [-15.08, 7.43, 44.0], [-10.86, 2.2, 41.77], [-12.97, 6.07, 41.77], [-10.86, 4.8, 39.51], [-12.97, 0.92, 39.51], [-15.07, 7.36, 38.0], [-12.97, 3.49, 38.0], [-15.07, 2.18, 36.49], [-12.97, 6.06, 36.49], [-12.97, 0.91, 34.22], [-10.86, 4.78, 34.22], [-12.82, 3.42, 31.9], [-14.9, 7.33, 32.13], [-12.99, 6.0, 30.39], [-10.92, 2.26, 30.17], [-13.69, 0.75, 28.42], [-15.2, 4.68, 29.43], [-14.12, 4.12, 26.57], [-0.34, 3.68, 48.97], [-0.34, 6.12, 46.97], [-15.08, 2.34, 47.04], [-0.34, 0.94, 45.57], [-15.08, 4.87, 45.44], [-0.34, 3.49, 43.99], [-2.45, 7.43, 44.0], [-15.07, 2.2, 41.77], [-0.34, 6.07, 41.77], [-15.07, 4.8, 39.51], [-0.34, 0.92, 39.51], [-2.44, 7.36, 38.0], [-0.34, 3.49, 38.0], [-2.44, 2.18, 36.49], [-0.34, 6.06, 36.49], [-0.34, 0.91, 34.22], [-15.07, 4.78, 34.22], [-0.35, 3.37, 32.22], [-2.62, 7.32, 32.12], [-0.33, 6.02, 30.95], [-15.14, 2.14, 30.61], [-0.31, 0.73, 29.45], [-2.31, 4.64, 29.46], [-0.38, 6.04, 27.5], [-4.55, 3.68, 48.97], [-4.55, 6.12, 46.97], [-2.45, 2.34, 47.04], [-4.55, 0.94, 45.57], [-2.45, 4.87, 45.44], [-4.55, 3.49, 43.99], [-6.66, 7.43, 44.0], [-2.44, 2.2, 41.77], [-4.55, 6.07, 41.77], [-2.44, 4.8, 39.51], [-4.55, 0.92, 39.51], [-6.65, 7.36, 38.0], [-4.55, 3.49, 38.0], [-6.65, 2.18, 36.49], [-4.55, 6.06, 36.49], [-4.55, 0.91, 34.22], [-2.44, 4.78, 34.22], [-4.71, 3.39, 31.9], [-6.68, 7.48, 31.67], [-4.52, 5.96, 30.4], [-2.38, 2.09, 30.57], [-3.72, 0.62, 28.29], [-6.58, 4.74, 28.96], [-3.38, 4.17, 26.6], [-8.76, 3.68, 48.97], [-8.76, 6.12, 46.97], [-6.66, 2.34, 47.04], [-8.76, 0.94, 45.57], [-6.66, 4.87, 45.44], [-8.76, 3.49, 43.99], [-10.87, 7.43, 44.0], [-6.65, 2.2, 41.77], [-8.76, 6.07, 41.77], [-6.65, 4.8, 39.51], [-8.76, 0.92, 39.51], [-10.86, 7.36, 38.0], [-8.76, 3.49, 38.0], [-10.86, 2.18, 36.49], [-8.76, 6.06, 36.49], [-8.76, 0.91, 34.22], [-6.65, 4.78, 34.22], [-8.77, 3.4, 31.7], [-10.82, 7.49, 31.67], [-8.76, 6.02, 30.24], [-6.66, 2.25, 30.2], [-8.77, 0.81, 28.37], [-10.94, 4.76, 28.95], [-8.73, 4.18, 26.57]], "relaxed_positions_A": [[-5.66, 0.75, 7.03], [-8.59, 2.34, 7.66], [-9.63, 1.05, 7.18], [-6.95, 1.63, 7.51], [-9.04, 3.83, 7.31], [-11.15, 6.88, 7.53], [-8.28, 6.31, 7.88], [-9.55, 7.31, 8.14], [-6.77, 6.42, 8.65], [-6.82, 1.58, 9.32], [-8.57, 4.72, 8.63], [-6.88, 4.86, 9.32], [-8.33, 2.3, 9.48], [-9.64, 7.73, 9.81], [-6.77, 7.7, 9.82], [-11.06, 2.43, 9.81], [-9.76, 4.97, 9.94], [-5.64, 4.11, 10.25], [-9.63, 1.61, 10.34], [-9.61, 6.41, 10.89], [-6.79, 7.4, 11.49], [-11.0, 6.51, 11.91], [-8.21, 6.5, 11.89], [-5.93, 3.87, 11.98], [-9.7, 1.69, 12.06], [-6.89, 1.16, 12.36], [-5.61, 2.3, 12.63], [-5.61, 5.22, 13.02], [-8.42, 1.35, 13.18], [-8.42, 6.17, 13.57], [-9.7, 5.03, 13.84], [-6.89, 5.56, 14.14], [-8.74, 7.74, 14.22], [-11.01, 2.66, 14.32], [-8.2, 2.63, 14.34], [-9.59, 3.56, 14.76], [-6.78, 2.56, 15.33], [-6.78, 5.5, 15.88], [-8.42, 0.22, 15.91], [-6.89, 1.03, 16.15], [-8.2, 6.32, 16.43], [-9.58, 3.87, 16.45], [-6.78, 3.87, 16.45], [-11.01, 6.32, 16.48], [-9.7, 1.03, 16.76], [-5.61, 0.22, 17.0], [-9.59, 5.5, 17.03], [-9.59, 2.56, 17.58], [-6.78, 3.56, 18.15], [-11.01, 2.63, 18.57], [-8.2, 2.66, 18.59], [-5.93, 0.0, 18.69], [-9.7, 5.56, 18.77], [-6.89, 5.03, 19.07], [-5.61, 6.17, 19.34], [-5.61, 1.35, 19.73], [-8.42, 5.22, 19.89], [-8.42, 2.3, 20.27], [-9.7, 1.16, 20.55], [-6.87, 1.71, 20.85], [-8.72, 3.88, 20.95], [-11.01, 6.5, 21.02], [-8.19, 6.51, 21.0], [-9.59, 7.4, 21.42], [-6.8, 6.42, 22.03], [-6.8, 1.62, 22.58], [-8.43, 4.11, 22.66], [-6.94, 4.97, 22.97], [-8.22, 2.45, 23.11], [-9.56, 7.71, 23.09], [-6.85, 7.73, 23.12], [-11.09, 2.29, 23.43], [-9.65, 4.89, 23.62], [-5.74, 4.7, 24.25], [-9.56, 1.57, 23.65], [-9.59, 6.48, 24.29], [-6.8, 7.33, 24.81], [-11.12, 6.31, 25.01], [-8.37, 6.86, 25.45], [-6.1, 3.78, 25.6], [-9.7, 1.57, 25.41], [-6.87, 1.04, 25.76], [-5.76, 2.23, 25.24], [-8.5, 0.69, 26.23], [-0.04, 0.75, 7.03], [-2.97, 2.34, 7.66], [-4.02, 1.05, 7.18], [-1.34, 1.63, 7.51], [-3.43, 3.83, 7.31], [-5.53, 6.88, 7.53], [-2.66, 6.31, 7.88], [-3.93, 7.31, 8.14], [-1.16, 6.42, 8.65], [-1.21, 1.58, 9.32], [-2.96, 4.72, 8.63], [-1.27, 4.86, 9.32], [-2.72, 2.3, 9.48], [-4.03, 7.73, 9.81], [-1.15, 7.7, 9.82], [-5.45, 2.43, 9.81], [-4.15, 4.97, 9.94], [-0.03, 4.11, 10.25], [-4.01, 1.61, 10.34], [-4.0, 6.41, 10.89], [-1.17, 7.4, 11.49], [-5.39, 6.51, 11.91], [-2.6, 6.5, 11.89], [-0.32, 3.87, 11.98], [-4.08, 1.69, 12.06], [-1.28, 1.16, 12.36], [-0.0, 2.3, 12.63], [-0.0, 5.22, 13.02], [-2.81, 1.35, 13.18], [-2.81, 6.17, 13.57], [-4.08, 5.03, 13.84], [-1.28, 5.56, 14.14], [-3.12, 7.74, 14.22], [-5.4, 2.66, 14.32], [-2.59, 2.63, 14.34], [-3.97, 3.56, 14.76], [-1.17, 2.56, 15.33], [-1.17, 5.5, 15.88], [-2.81, 0.22, 15.91], [-1.28, 1.03, 16.15], [-2.59, 6.32, 16.43], [-3.97, 3.87, 16.45], [-1.16, 3.87, 16.45], [-5.4, 6.32, 16.48], [-4.08, 1.03, 16.76], [-0.0, 0.22, 17.0], [-3.97, 5.5, 17.03], [-3.97, 2.56, 17.58], [-1.17, 3.56, 18.15], [-5.4, 2.63, 18.57], [-2.59, 2.66, 18.59], [-0.32, 0.0, 18.69], [-4.08, 5.56, 18.77], [-1.28, 5.03, 19.07], [-0.0, 6.17, 19.34], [-0.0, 1.35, 19.73], [-2.81, 5.22, 19.89], [-2.81, 2.3, 20.27], [-4.08, 1.16, 20.55], [-1.24, 1.74, 20.87], [-3.12, 3.88, 20.95], [-5.4, 6.51, 21.02], [-2.58, 6.51, 21.01], [-3.98, 7.4, 21.42], [-1.19, 6.43, 22.03], [-1.17, 1.65, 22.6], [-2.83, 4.11, 22.66], [-1.33, 4.96, 22.98], [-2.61, 2.46, 23.12], [-3.95, 7.71, 23.09], [-1.25, 0.02, 23.1], [-5.49, 2.3, 23.43], [-4.05, 4.88, 23.61], [-0.12, 4.68, 24.25], [-3.96, 1.58, 23.65], [-3.99, 6.48, 24.28], [-1.23, 7.38, 24.77], [-5.51, 6.3, 25.02], [-2.76, 6.84, 25.44], [-0.47, 3.83, 25.68], [-4.12, 1.58, 25.39], [-1.3, 1.04, 25.82], [-0.15, 2.24, 25.37], [-2.99, 0.66, 26.27], [-11.27, 0.75, 7.03], [-14.2, 2.34, 7.66], [-15.24, 1.05, 7.18], [-12.57, 1.63, 7.51], [-14.65, 3.83, 7.31], [-16.76, 6.88, 7.53], [-13.89, 6.31, 7.88], [-15.16, 7.31, 8.14], [-12.39, 6.42, 8.65], [-12.43, 1.58, 9.32], [-14.18, 4.72, 8.63], [-12.49, 4.86, 9.32], [-13.95, 2.3, 9.48], [-15.26, 7.73, 9.81], [-12.38, 7.7, 9.82], [-16.67, 2.43, 9.81], [-15.37, 4.97, 9.94], [-11.26, 4.11, 10.25], [-15.24, 1.61, 10.34], [-15.22, 6.41, 10.89], [-12.4, 7.4, 11.49], [-16.62, 6.51, 11.91], [-13.82, 6.5, 11.89], [-11.54, 3.87, 11.98], [-15.31, 1.69, 12.06], [-12.5, 1.16, 12.36], [-11.23, 2.3, 12.63], [-11.23, 5.22, 13.02], [-14.04, 1.35, 13.18], [-14.04, 6.17, 13.57], [-15.31, 5.03, 13.84], [-12.5, 5.56, 14.14], [-14.35, 7.74, 14.22], [-16.62, 2.66, 14.32], [-13.82, 2.63, 14.34], [-15.2, 3.56, 14.76], [-12.39, 2.56, 15.33], [-12.39, 5.5, 15.88], [-14.04, 0.22, 15.91], [-12.5, 1.03, 16.15], [-13.82, 6.32, 16.43], [-15.2, 3.87, 16.45], [-12.39, 3.87, 16.45], [-16.62, 6.32, 16.48], [-15.31, 1.03, 16.76], [-11.23, 0.22, 17.0], [-15.2, 5.5, 17.03], [-15.2, 2.56, 17.58], [-12.39, 3.56, 18.15], [-16.62, 2.63, 18.57], [-13.82, 2.66, 18.59], [-11.54, 0.0, 18.69], [-15.31, 5.56, 18.77], [-12.5, 5.03, 19.07], [-11.23, 6.17, 19.34], [-11.23, 1.35, 19.73], [-14.04, 5.22, 19.89], [-14.04, 2.3, 20.27], [-15.31, 1.16, 20.55], [-12.49, 1.72, 20.86], [-14.33, 3.88, 20.96], [-16.63, 6.52, 21.03], [-13.81, 6.5, 21.01], [-15.2, 7.42, 21.44], [-12.41, 6.41, 22.03], [-12.41, 1.62, 22.59], [-14.05, 4.1, 22.68], [-12.55, 4.96, 22.99], [-13.84, 2.44, 23.15], [-15.18, 7.73, 23.11], [-12.47, 7.73, 23.1], [-16.73, 2.31, 23.55], [-15.26, 4.88, 23.64], [-11.32, 4.7, 24.26], [-15.18, 1.58, 23.74], [-15.2, 6.49, 24.29], [-12.41, 7.33, 24.78], [-16.77, 6.33, 24.94], [-13.98, 6.86, 25.46], [-11.63, 3.79, 25.62], [-15.33, 1.56, 25.52], [-12.47, 1.06, 25.67], [-11.33, 2.24, 25.23], [-14.03, 0.69, 26.28], [-12.98, 3.69, 48.98], [-12.98, 6.13, 46.99], [-10.87, 2.35, 47.06], [-12.98, 0.95, 45.59], [-10.87, 4.88, 45.46], [-12.98, 3.5, 44.01], [-15.08, 7.44, 44.02], [-10.87, 2.21, 41.79], [-12.97, 6.08, 41.79], [-10.87, 4.81, 39.53], [-12.97, 0.94, 39.53], [-15.08, 7.37, 38.02], [-12.97, 3.5, 38.02], [-15.08, 2.2, 36.51], [-12.97, 6.07, 36.51], [-12.97, 0.92, 34.24], [-10.87, 4.79, 34.24], [-12.82, 3.43, 31.92], [-14.9, 7.34, 32.16], [-12.99, 6.0, 30.4], [-10.93, 2.27, 30.17], [-13.69, 0.74, 28.45], [-15.2, 4.67, 29.45], [-14.11, 4.13, 26.57], [-0.35, 3.69, 48.98], [-0.35, 6.13, 46.99], [-15.08, 2.35, 47.06], [-0.35, 0.95, 45.59], [-15.08, 4.88, 45.46], [-0.35, 3.5, 44.01], [-2.45, 7.44, 44.02], [-15.08, 2.21, 41.79], [-0.34, 6.08, 41.79], [-15.08, 4.81, 39.53], [-0.34, 0.94, 39.53], [-2.45, 7.37, 38.02], [-0.34, 3.5, 38.02], [-2.45, 2.2, 36.51], [-0.34, 6.07, 36.51], [-0.34, 0.92, 34.24], [-15.08, 4.79, 34.24], [-0.36, 3.37, 32.25], [-2.63, 7.33, 32.15], [-0.34, 6.03, 30.95], [-15.15, 2.14, 30.63], [-0.32, 0.72, 29.47], [-2.32, 4.64, 29.47], [-0.37, 6.03, 27.5], [-4.56, 3.69, 48.98], [-4.56, 6.13, 46.99], [-2.45, 2.35, 47.06], [-4.56, 0.95, 45.59], [-2.45, 4.88, 45.46], [-4.56, 3.5, 44.01], [-6.66, 7.44, 44.02], [-2.45, 2.21, 41.79], [-4.55, 6.08, 41.79], [-2.45, 4.81, 39.53], [-4.55, 0.94, 39.53], [-6.66, 7.37, 38.02], [-4.55, 3.5, 38.02], [-6.66, 2.2, 36.51], [-4.55, 6.07, 36.51], [-4.55, 0.92, 34.24], [-2.45, 4.79, 34.24], [-4.71, 3.41, 31.91], [-6.69, 7.49, 31.71], [-4.53, 5.97, 30.4], [-2.38, 2.1, 30.58], [-3.74, 0.64, 28.31], [-6.59, 4.74, 28.97], [-3.37, 4.17, 26.59], [-8.77, 3.69, 48.98], [-8.77, 6.13, 46.99], [-6.66, 2.35, 47.06], [-8.77, 0.95, 45.59], [-6.66, 4.88, 45.46], [-8.77, 3.5, 44.01], [-10.87, 7.44, 44.02], [-6.66, 2.21, 41.79], [-8.76, 6.08, 41.79], [-6.66, 4.81, 39.53], [-8.76, 0.94, 39.53], [-10.87, 7.37, 38.02], [-8.76, 3.5, 38.02], [-10.87, 2.2, 36.51], [-8.76, 6.07, 36.51], [-8.76, 0.92, 34.24], [-6.66, 4.79, 34.24], [-8.79, 3.41, 31.7], [-10.83, 7.5, 31.7], [-8.77, 6.02, 30.24], [-6.67, 2.27, 30.23], [-8.77, 0.82, 28.4], [-10.94, 4.76, 28.96], [-8.73, 4.19, 26.57]], "largest_force_eV_per_A": 0.079}, "notes_on_the_results": {"warnings": ["Alone, the slab of Si₃N₄ has states deep in its gap, as a face that isn't fully reconstructed does. Its bare levels, the dipole and the work may therefore be far from a real surface's, and so may the line-up where the crystals hardly bond.", "RbLaS₂'s bare levels, and so the dipole, are those of its partly filled plane, and may be far from a real surface's. So may the line-up, where the crystals hardly bond.", "The joined cell has rearranged, moving an atom of Rb in RbLaS₂ by 2.7 Å, and another search could end elsewhere.", "Alone, the slab of RbLaS₂ has rearranged, moving an atom of Rb by 2.8 Å, much as in the joined cell. Its bare levels are that slab's, and the work is measured against it."]}, "run_times": ["structure search with the learned potential PET-MAD and D3 (348 atoms): 1,918 s on 16 vCPUs (AMD EPYC).", "r²SCAN+rVV10 potentials and edges of a bulk crystal in our DFT code, 2 runs (4 to 28 atoms): 6 to 8 s each on 16 vCPUs (AMD EPYC).", "HSE06 band edges of a bulk crystal in our DFT code, 2 runs (4 to 28 atoms): 11 to 12 s each on 16 vCPUs (AMD EPYC).", "r²SCAN+rVV10 relaxation of a slab in our DFT code, 7 runs (96 to 348 atoms): 201 to 4,249 s each on 16 vCPUs (Intel Xeon).", "r²SCAN+rVV10 single point of a slab in our DFT code, 2 runs (348 atoms): 424 to 656 s each on 60 vCPUs (Intel Xeon).", "r²SCAN+rVV10 single point of a slab in our DFT code, 3 runs (96 to 252 atoms): 212 to 409 s each on 16 vCPUs (Intel Xeon)."]}